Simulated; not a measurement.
{"formula": "Ba3Rh2RuO9", "space_group": "R3m", "property": "orbital make-up of the electronic states", "method": {"name": "r²SCAN, with Löwdin's projections of the states", "program": "our DFT code", "known_error": "In our tests on 61 crystals, our DFT code and VASP agreed within 0.05 eV on a centre and 1 point on a share nine times in ten, but another choice of orbitals often changes a share by 10 to 60% of itself, and typically moves a centre by 0.1 eV, or by 0.3 for an early metal's d and 0.7 for a metal's p."}, "notes": ["Our DFT code projects the states on free atoms' orbitals, made orthogonal by Löwdin's method, and our own script averages over energy, so counts and shares are approximate.", "A shell's centre is the mean energy of the middle 80% of its filled states, over all its element's atoms, and its marks are the means around their 10% and 90% points. Its count includes its share of the bonds, so a formally empty shell has one too.", "What a shell has below the lowest energy that is counted, as in the 2s bands of N, O and F, is left out, so its count can be short.", "Energies are from the valence-band top, and states are counted down to −12 eV, or −17 for Ba 5p. A shell may have gaps between its marks, so its centre is a mean and needn't be a level. Weight in a distant band can pull a mark far out, and the centre too.", "The shares of the highest filled and the lowest empty state are means over any states that are degenerate with them. Those within 0.3 eV can differ, since a flatter band nearby can outweigh that state.", "The rest of the states lies in shells that aren't named, such as most elements' outer s, or in no orbital, as between the atoms. Most metals' empty p shells aren't projected on, so their neighbours' counts and shares take in part of that weight.", "The empty d shell of Ba is projected on for the shares, and not for the counts.", "The d shell of Ba is wide enough to take in part of the neighbours' states, so its weight in the filled states can be too high.", "These states are calculated without spin–orbit coupling, which would split Ba 5p.", "The remaining notes are on the crystal's structure and ground state.", "r²SCAN can choose the wrong magnetic order, or give one to a crystal that really has none."], "caution": "The crystal's structure or ground state is in some doubt; see the notes after the results.", "values": {"filled_shells": {"Ba 5p": {"electrons_per_atom": 5.9, "centre_eV": -11.87, "lower_mark_eV": -12.1, "upper_mark_eV": -10.8}, "Rh 4d": {"electrons_per_atom": 7.1, "centre_eV": -3.48, "lower_mark_eV": -6.5, "upper_mark_eV": -0.4}, "Ru 4d": {"electrons_per_atom": 5.7, "centre_eV": -4.69, "lower_mark_eV": -6.8, "upper_mark_eV": -0.8}, "O 2p": {"electrons_per_atom": 5.0, "centre_eV": -3.58, "lower_mark_eV": -6.3, "upper_mark_eV": -1.2}}, "shares_within_0.3_eV_of_the_valence_band_top_percent": {"O 2p": 46, "Rh 4d": 42, "Ru 4d": 6, "Ba 5d": 3, "the rest": 2}, "shares_within_0.3_eV_of_the_conduction_band_bottom_percent": {"Rh 4d": 66, "O 2p": 23, "Ru 4d": 7, "Ba 5d": 2, "the rest": 1}, "shares_of_the_highest_filled_state_percent": {"O 2p": 51, "Rh 4d": 32, "Ru 4d": 12, "Ba 5d": 2, "the rest": 3}, "shares_of_the_lowest_empty_state_percent": {"Rh 4d": 71, "O 2p": 25, "the rest": 3}, "other_spins_edge_below_the_valence_band_top_eV": 0.13, "other_spins_edge_above_the_conduction_band_bottom_eV": 0.64, "top_and_bottom_have_opposite_spins": false}, "structure": {"cell": {"a": 5.762, "c": 21.682}, "sites": [["Ba", "3a", 0, 0, 0], ["Ba", "3a", 0, 0, 0.2146], ["Ba", "3a", 0, 0, 0.4362], ["Rh", "3a", 0, 0, 0.7189], ["Rh", "3a", 0, 0, 0.835], ["Ru", "3a", 0, 0, 0.6018], ["O", "9b", 0.1567, 0.8433, 0.7776], ["O", "9b", 0.1636, 0.8364, 0.5535], ["O", "9b", 0.1779, 0.8221, 0.3258]], "relaxed_in": "r²SCAN", "starting_structure": "a guess, made by putting other elements into another crystal's structure, and relaxing or resizing it with learned potentials"}, "ground_state": {"method": "r²SCAN", "program": "our DFT code", "energy_above_hull_meV_per_atom": 0, "magnetic_order": "ferromagnetic", "kind_of_order_is_decided_in_this_method": false}, "notes_on_the_results": {"notes": ["The highest energy at which Ba 5p holds most of the states is −11.55 eV, and the next band begins 4.40 eV above that.", "The remaining notes are on the crystal's structure and ground state.", "The magnetic order is undecided, since the lowest states are too close to rank with confidence.", "The Ru ions lie on a symmetry axis and, by a rough count from the net moment, may have their d level partly filled, and no run started from a Jahn–Teller distortion that alternates from ion to ion. So r²SCAN could have missed a gap that needs such a distortion, or an order of the orbitals or charges.", "Without a U, the gap in r²SCAN of a compound with moments on an open d shell can be several times too narrow.", "The ground state leaves out spin–orbit coupling, which is strong on Ru, and can change or remove the moments, and with them the order and any gap."]}, "run_times": {"this_property": ["Our DFT code, r²SCAN single point with density of states, 2 runs (15 atoms, 7×7×7 k-mesh, 12×12×12 k-mesh for the density of states, spin-polarised): 93 s to 1.7 min each on 16 vCPUs (AMD EPYC).", "Of these, the runs added for the analysis of the shells (methods run: r²SCAN) used 27 vCPU-minutes.", "Of these, the runs added for the analysis of the band edges (methods run: r²SCAN) used 25 vCPU-minutes.", "A calculation may also rest on runs that weren't added for it."]}}